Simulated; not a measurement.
{"formula": "BaNb3Te3", "space_group": "P2_1/m", "property": "orbital make-up of the electronic states", "method": {"name": "r²SCAN+rVV10, with Löwdin's projections of the states", "program": "our DFT code", "known_error": "In our tests on 61 crystals, our DFT code and VASP agreed within 0.05 eV on a centre and 1 point on a share nine times in ten, but another choice of orbitals often changes a share by 10 to 60% of itself, and typically moves a centre by 0.1 eV, or by 0.3 for an early metal's d and 0.7 for a metal's p."}, "notes": ["Our DFT code projects the states on free atoms' orbitals, made orthogonal by Löwdin's method, and our own script averages over energy, so counts and shares are approximate.", "A shell's centre is the mean energy of the middle 80% of its filled states, over all its element's atoms, and its marks are the means around their 10% and 90% points. Its count includes its share of the bonds, so a formally empty shell has one too.", "Energies are from the Fermi level, and states are counted down to −17 eV. A shell may have gaps between its marks, so its centre is a mean and needn't be a level. Weight in a distant band can pull a mark far out, and the centre too.", "Densities of states are of both spins, and are converged to about 5%, except beside narrow peaks and in dips. Those at the Fermi level are averaged over about 0.1 eV, so beside a steep edge they take in its tail.", "The rest of the states lies in shells that aren't named, such as most elements' outer s, or in no orbital, as between the atoms. Most metals' empty p shells aren't projected on, so their neighbours' counts and shares take in part of that weight.", "The empty d shell of Ba is projected on for the shares, and not for the counts.", "The d shell of Ba is wide enough to take in part of the neighbours' states, so its weight at the Fermi level can be too high.", "These states are calculated without spin–orbit coupling, which would split Ba 5p and Te 5p."], "caution": "The crystal's structure or ground state is in some doubt; see the notes after the results.", "values": {"filled_shells": {"Ba 5p": {"electrons_per_atom": 6.0, "centre_eV": -14.15, "lower_mark_eV": -14.3, "upper_mark_eV": -13.6}, "Nb 4d": {"electrons_per_atom": 4.3, "centre_eV": -1.99, "lower_mark_eV": -4.9, "upper_mark_eV": -0.5}, "Te 5s": {"electrons_per_atom": 1.7, "centre_eV": -11.66, "lower_mark_eV": -12.2, "upper_mark_eV": -9.3}, "Te 5p": {"electrons_per_atom": 4.7, "centre_eV": -3.33, "lower_mark_eV": -4.8, "upper_mark_eV": -1.3}}, "states_at_the_fermi_level_per_eV_per_atom": 0.35, "mean_states_per_eV_per_atom_in_ranges_from_the_fermi_level": {"−1.5 to 0 eV": 0.8, "−0.3 to 0 eV": 0.39, "0 to 0.3 eV": 0.42, "0 to 1.5 eV": 0.32}, "shares_at_the_fermi_level_percent": {"Nb 4d": 71, "Te 5p": 19, "Ba 5d": 4, "Te 5s": 1, "the rest": 5}, "states_at_the_fermi_level_per_eV_per_atom_of_its_element": {"Ba 5d": 0.11, "Nb 4d": 0.58, "Te 5s": 0.005, "Te 5p": 0.16}}, "structure": {"cell": {"a": 9.57, "b": 4.79, "c": 9.671, "beta": 119.37}, "sites": [["Ba", "2e", 0.1667, 0.25, 0.323], ["Nb", "2e", 0.3788, 0.25, 0.0294], ["Nb", "2e", 0.4587, 0.25, 0.8008], ["Nb", "2e", 0.6968, 0.25, 0.1611], ["Te", "2e", 0.1171, 0.25, 0.6907], ["Te", "2e", 0.5756, 0.25, 0.3843], ["Te", "2e", 0.8043, 0.25, 0.9293]], "relaxed_in": "r²SCAN+rVV10", "starting_structure": "a guess, made by putting other elements into another crystal's structure, and relaxing or resizing it with learned potentials"}, "ground_state": {"method": "r²SCAN+rVV10", "program": "our DFT code", "energy_above_hull_meV_per_atom": 0, "magnetic_order": "antiferromagnetic", "kind_of_order_is_decided_in_this_method": false}, "notes_on_the_results": {"notes": ["Within 1.5 eV of the Fermi level the density of states, per eV and atom and averaged over about 0.1 eV, is highest (1.32) at −1.20 eV. It stays above half of that from −1.38 to −0.63 eV. Within 1.5 eV of the Fermi level it is lowest (0.19) at +0.60 eV.", "The remaining notes are on the crystal's structure and ground state.", "The magnetic order is undecided, since the lowest states are too close to rank with confidence. DFT often gives a metal weak moments that the real one lacks, so this one's may not be real."]}, "run_times": {"this_property": ["Our DFT code, r²SCAN+rVV10 single point with density of states, 2 runs (28 atoms, 96 k-points, 392-point k-mesh for the density of states, spin-polarised): 5.3 to 6.1 min each on 16 vCPUs (AMD EPYC).", "Of these, the runs added for the analysis of the shells (methods run: r²SCAN+rVV10) used 85 vCPU-minutes.", "Of these, the runs added for the analysis of the Fermi level (methods run: r²SCAN+rVV10) used 98 vCPU-minutes.", "A calculation may also rest on runs that weren't added for it."]}}